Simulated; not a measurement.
{"subject": "Diffusion of Cu as an interstitial along the (0001) twin boundary of TaN (WC type)", "series": ["Interstitials diffusing along the (0001) twin boundary of TaN (WC type), in which the moving element changes", "Diffusion of Cu as an interstitial along grain boundaries of TaN (WC type), in which the boundary changes"], "method": "Plane-wave PAW r²SCAN, at a cutoff of 510 eV, with no spin–orbit coupling, zero-point energy, tunnelling or entropy. The periodic cell has 144 sites and one defect, 8.8 Å from its images. Its size is fixed, as are the atoms at its second boundary, 11.5 Å away. The perfect crystal's cell has 128 sites, and meshes that are about as dense. A learned potential proposed the defect's forms and the hops between them, some of several atoms at once, within about 4.5 Å of the boundary. An optimiser of ours then relaxed on r²SCAN's forces the forms that might be lowest, and the forms and saddles of the lowest routes, aiming at 0.03 eV/Å, on 6 k-points and with a Gaussian smearing of 0.25 eV. Those runs had no spin. Hops in which atoms pass from site to site in a ring round the cell were left out. Each relaxed hop was traced from end to end, in steps that move no atom by more than about 1 Å, so a short one may have no points but its ends and its top. No frequencies were calculated. Each energy is a single point on 39 k-points, with a search for lower electronic states, extrapolated from a smearing of 0.15 eV. There the program solves a few k-points and interpolates to the rest, and the search's trials take a coarser mesh. The other methods are such single points on r²SCAN's deciding structures, on 39 k-points, scaled to their own volume of TaN: PBEsol (480 eV, lengths × 0.9954) and RPBE (480 eV, lengths × 1.0098). Lengths, charges and moments are r²SCAN's. A route is a chain of hops that carries Cu on without end, at least partly along the named direction, and its migration barrier is its highest point over that defect's lowest form. Each migration barrier counts from the lowest state in its own cell, so where the boundary binds the mover it can have a higher one than the crystal and still carry more.", "known_errors": "In random cases without a gap, a second search, twice as hard and on another potential, changed the easiest direction's value by 0.03 eV on average (2% of the mean value), and by over 0.1 eV in 4 of 32, and the other direction's by 0.02 eV on average (1% of the mean value), and by over 0.1 eV in 3 of 32. In tests, mostly of metals' grain boundaries, a new search in a cell of about twice the area changed the easiest direction's value by 0.15 eV on average (8% of the mean value), and by over 0.1 eV in 7 of 12, and the other direction's by 0.13 eV on average (6% of the mean value), and by over 0.1 eV in 3 of 11. One ordered boundary or interface at 0 K isn't a real one, which is more disordered and has many routes.", "lab_check": "Too few measurements could be compared to pass or fail our migration barriers in conducting compounds. The mean error of r²SCAN was 1.56 eV for 3 loosely measured activation energies of guests in films of TiN (205% of their size, with all of ours too high). Such measurements disagree widely, and a film may have open gaps between its grains.", "clean_boundary": {"method": "r²SCAN", "crystal": "WC type", "disorientation_deg": 60.0, "energy_J_m2": 0.287, "excess_volume_A": -0.07, "roomiest_hole_radius_A": 1.84, "roomiest_hole_radius_in_the_bulk_A": 1.84, "repeat_in_coincidence_cells": 1, "found_by": "A search of 1,372 trials on interatomic potentials, ranked by the learned PET-MAD, varied the grains' slide, the boundary's number of atoms and its repeat, at the crystal's composition. r²SCAN relaxed the lowest candidates, and this is the lowest of those that ended soundly, or the simplest that ties with it."}, "doubts": ["Some of these results are doubtful; see the notes after them."], "in_the_perfect_crystal": [{"defect": "Cu as an interstitial", "searched": {"PET-MAD": {"starts": 27, "forms": 5, "paths": 44}, "r²SCAN": {"forms": 2, "paths": 1}}, "forms": [{"form": "A", "Cu": {"neighbours_A": {"N": [1.86, 1.86, 1.86], "Ta": [2.35, 2.36, 2.36, 2.36, 2.36, 2.36]}, "next_atom_beyond_those_A": 3.36, "Voronoi_volume_A3": 8.2, "Bader_charge_e": -0.23}, "over_the_lowest_form_eV": {"r²SCAN": 0.0}}, {"form": "B", "Cu": {"neighbours_A": {"N": [1.79]}, "next_atom_beyond_those_A": 2.33, "Voronoi_volume_A3": 11.1, "Bader_charge_e": -0.64}, "antisites": ["Cu on N"], "atoms_between_sites": ["N"], "host_atoms_well_off_their_sites": 1, "over_the_lowest_form_eV": {"r²SCAN": 2.49}}], "main_hops": [{"hop": 1, "between_forms": ["A", "B"], "atoms_that_move_A": [["N", 1.85], ["Cu", 1.76]], "Cu_at_the_top": {"neighbours_A": {"N": [1.82]}, "next_atom_beyond_those_A": 2.22, "Voronoi_volume_A3": 10.5, "Bader_charge_e": -0.43}, "top_over_its_two_ends_eV": {"r²SCAN": [4.32, 1.83]}, "top_over_the_lowest_form_eV": {"r²SCAN": 4.32}}], "lowest_route_in_any_direction": {"hops_in_a_repeat": 2, "repeat_A": 2.93, "highest_hop": 1, "migration_barrier_eV": {"r²SCAN": 4.32, "PBEsol": 4.2, "RPBE": 3.78}}}], "at_the_boundary": [{"defect": "Cu as an interstitial", "searched": {"PET-MAD": {"starts": 41, "forms": 6, "paths": 33}, "r²SCAN": {"forms": 2, "paths": 1, "further_tops_looked_at": 1}}, "forms": [{"form": "A", "Cu": {"height_A": 2.8, "neighbours_A": {"N": [1.86, 1.86, 1.86], "Ta": [2.34, 2.34, 2.34, 2.37, 2.37, 2.37]}, "next_atom_beyond_those_A": 3.3, "Voronoi_volume_A3": 8.2, "Bader_charge_e": -0.23}, "over_the_lowest_form_eV": {"r²SCAN": 0.0}}, {"form": "B", "Cu": {"height_A": 0.47, "neighbours_A": {"N": [1.89, 1.89, 1.89], "Ta": [2.18, 2.18, 2.18, 2.18]}, "next_atom_beyond_those_A": 2.97, "Voronoi_volume_A3": 8.1, "Bader_charge_e": 0.02}, "over_the_lowest_form_eV": {"r²SCAN": 2.89}}], "main_hops": [{"hop": 1, "between_forms": ["B", "B"], "atoms_that_move_A": [["Cu", 1.94]], "Cu_at_the_top": {"height_A": 0.0, "neighbours_A": {"N": [1.77, 1.77], "Ta": [2.11, 2.11]}, "next_atom_beyond_those_A": 2.55, "Voronoi_volume_A3": 8.8, "Bader_charge_e": -0.01}, "top_over_its_two_ends_eV": {"r²SCAN": [1.01, 1.01]}, "top_over_the_lowest_form_eV": {"r²SCAN": 3.91}}], "lowest_route_along_[11-20]": {"hops_in_a_repeat": 2, "repeat_A": {"[11-20]": 1.47, "[-1100]": 2.54}, "highest_hop": 1, "migration_barrier_eV": {"r²SCAN": 3.91, "PBEsol": 4.11, "RPBE": 3.7}}, "lowest_route_along_[-1100]": {"hops_in_a_repeat": 2, "repeat_A": {"[11-20]": 1.47, "[-1100]": 2.54}, "highest_hop": 1, "migration_barrier_eV": {"r²SCAN": 3.91, "PBEsol": 4.11, "RPBE": 3.7}}}], "result": {"in the perfect crystal": {"migration_barrier_eV": {"r²SCAN": 4.32, "PBEsol": 4.2, "RPBE": 3.78}}, "along [11-20]": {"migration_barrier_eV": {"r²SCAN": 3.91, "PBEsol": 4.11, "RPBE": 3.7}}, "along [-1100]": {"migration_barrier_eV": {"r²SCAN": 3.91, "PBEsol": 4.11, "RPBE": 3.7}}, "segregation_energy_eV_negative_if_bound": {"r²SCAN": -0.03, "PBEsol": -0.05, "RPBE": -0.05}, "easiest_top_over_the_lowest_state_in_the_perfect_crystal_eV": {"r²SCAN": 3.88, "PBEsol": 4.06, "RPBE": 3.66}, "easiest_direction_less_the_perfect_crystal_eV": {"r²SCAN": -0.41, "PBEsol": -0.09, "RPBE": -0.08}, "agreement": "The methods agree on the sign. In r²SCAN, PBEsol and RPBE the migration barrier is lower along the boundary. They span 0.33 eV, or 80% of the largest.", "with_the_segregation_energy_counted": {"about": "That difference plus the segregation energy is the change in the activation energy of the flux that this defect carries, while it's dilute and in equilibrium with the perfect crystal. A strongly bound one soon fills its sites, and then gains less. Another defect may carry more.", "easiest_direction_less_the_perfect_crystal_eV": {"r²SCAN": -0.44, "PBEsol": -0.14, "RPBE": -0.12}, "agreement": "The methods agree on the sign. In r²SCAN, PBEsol and RPBE that flux has a lower activation energy along the boundary. They span 0.32 eV, or 73% of the largest."}, "log10_rates": {"about": "The common logarithm of (kT/h) exp(−E/kT), per second, with that migration barrier as E. The prefactor is assumed, and entropies and correlation are left out, so it may be off by a few powers of ten. It's for a defect that is already there.", "at_100_C": {"easiest direction": {"r²SCAN": -39.9, "PBEsol": -42.6, "RPBE": -37.1, "spread": 5.5}, "perfect crystal": {"r²SCAN": -45.5, "PBEsol": -43.8, "RPBE": -38.2, "spread": 7.3}}, "at_400_C": {"easiest direction": {"r²SCAN": -16.1, "PBEsol": -17.6, "RPBE": -14.6, "spread": 3.0}, "perfect crystal": {"r²SCAN": -19.2, "PBEsol": -18.3, "RPBE": -15.2, "spread": 4.0}}}}, "structures": {"of": "Cu as an interstitial, at the boundary, relaxed in r²SCAN", "cell_A": [[8.8095, 0.0, 0.0], [-4.4048, 7.6293, 0.0], [0.0, 0.0, 22.9387]], "boundary_at_z_A": 11.47, "symbols": "N Ta Ta N Ta Ta N Ta Ta N Ta Ta N Ta Ta N Ta Ta N Ta Ta N Ta Ta N Ta Ta N Ta N Ta N Ta N Ta N Ta N Ta N N Ta N Ta N Ta N Ta N Ta N Ta N N Ta N Ta N Ta N Ta N Ta N Ta N N Ta N Ta N Ta N Ta N Ta N Ta N N Ta N Ta N Ta N Ta N Ta N Ta N N Ta N Ta N Ta N Ta N Ta N Ta N N Ta N Ta N Ta N Ta N Ta N Ta N N Ta N Ta N Ta N Ta N Ta N Ta N N Ta N Ta N Ta N Ta N Ta N Ta N Cu", "lowest_form_A": [[0.73, 1.27, 0.0], [-0.73, 2.12, 1.41], [2.2, 0.42, 21.53], [-0.73, 3.82, 0.0], [-2.2, 4.66, 1.41], [0.73, 2.97, 21.53], [-2.2, 6.36, 0.0], [-3.67, 7.2, 1.41], [-0.73, 5.51, 21.53], [3.67, 1.27, 0.0], [2.2, 2.12, 1.41], [5.14, 0.42, 21.53], [2.2, 3.82, 0.0], [0.73, 4.66, 1.41], [3.67, 2.97, 21.53], [0.73, 6.36, 0.0], [-0.73, 7.2, 1.41], [2.2, 5.51, 21.53], [6.61, 1.27, 0.0], [5.14, 2.12, 1.41], [8.07, 0.42, 21.53], [5.14, 3.82, 0.0], [3.67, 4.66, 1.41], [6.61, 2.97, 21.53], [3.67, 6.36, 0.0], [2.2, 7.2, 1.41], [5.14, 5.51, 21.53], [0.73, 1.27, 2.85], [-0.73, 2.12, 4.28], [0.73, 1.27, 5.72], [-0.73, 2.12, 7.15], [0.74, 1.27, 8.59], [-0.73, 2.12, 10.02], [0.74, 1.27, 11.44], [2.2, 0.44, 12.85], [0.74, 1.28, 14.31], [2.2, 0.44, 15.77], [0.74, 1.27, 17.21], [2.2, 0.42, 18.66], [0.73, 1.27, 20.09], [-0.73, 3.81, 2.85], [-2.2, 4.66, 4.28], [-0.74, 3.82, 5.72], [-2.2, 4.66, 7.16], [-0.73, 3.81, 8.59], [-2.2, 4.66, 10.03], [-0.73, 3.81, 11.44], [0.74, 2.96, 12.85], [-0.59, 3.73, 14.32], [0.75, 2.96, 15.77], [-0.73, 3.81, 17.21], [0.74, 2.97, 18.66], [-0.73, 3.82, 20.09], [-2.2, 6.36, 2.85], [-3.67, 7.2, 4.28], [-2.2, 6.36, 5.72], [-3.67, 7.2, 7.15], [-2.2, 6.36, 8.59], [-3.67, 7.21, 10.02], [-2.2, 6.36, 11.44], [-0.63, 5.57, 12.78], [-2.2, 6.52, 14.32], [-0.65, 5.56, 15.82], [-2.2, 6.37, 17.21], [-0.74, 5.51, 18.66], [-2.2, 6.36, 20.09], [3.67, 1.27, 2.85], [2.2, 2.12, 4.28], [3.67, 1.27, 5.72], [2.2, 2.12, 7.16], [3.67, 1.27, 8.59], [2.2, 2.12, 10.03], [3.67, 1.27, 11.44], [5.14, 0.42, 12.86], [3.66, 1.28, 14.31], [5.14, 0.42, 15.76], [3.67, 1.27, 17.21], [5.14, 0.42, 18.66], [3.67, 1.27, 20.09], [2.2, 3.81, 2.85], [0.73, 4.66, 4.28], [2.2, 3.81, 5.72], [0.73, 4.66, 7.15], [2.2, 3.81, 8.59], [0.74, 4.66, 10.02], [2.2, 3.81, 11.44], [3.66, 2.96, 12.85], [2.2, 3.81, 14.31], [3.66, 2.96, 15.77], [2.2, 3.81, 17.21], [3.67, 2.97, 18.66], [2.2, 3.81, 20.09], [0.73, 6.36, 2.85], [-0.73, 7.2, 4.28], [0.73, 6.36, 5.72], [-0.73, 7.2, 7.15], [0.73, 6.36, 8.59], [-0.74, 7.21, 10.02], [0.77, 6.38, 11.41], [2.2, 5.51, 12.86], [0.74, 6.36, 14.31], [2.2, 5.51, 15.76], [0.76, 6.37, 17.23], [2.2, 5.51, 18.66], [0.73, 6.36, 20.09], [6.61, 1.27, 2.85], [5.14, 2.12, 4.28], [6.61, 1.27, 5.72], [5.14, 2.12, 7.15], [6.61, 1.27, 8.59], [5.14, 2.12, 10.02], [6.61, 1.23, 11.41], [8.07, 0.42, 12.86], [6.61, 1.26, 14.31], [8.07, 0.42, 15.76], [6.61, 1.25, 17.23], [8.08, 0.42, 18.66], [6.61, 1.27, 20.09], [5.14, 3.81, 2.85], [3.67, 4.66, 4.28], [5.14, 3.82, 5.72], [3.67, 4.66, 7.15], [5.14, 3.81, 8.59], [3.67, 4.66, 10.02], [5.13, 3.81, 11.44], [6.61, 2.85, 12.78], [5.0, 3.73, 14.32], [6.61, 2.87, 15.82], [5.13, 3.81, 17.21], [6.61, 2.97, 18.66], [5.14, 3.82, 20.09], [3.67, 6.36, 2.85], [2.2, 7.2, 4.28], [3.67, 6.36, 5.72], [2.2, 7.2, 7.15], [3.67, 6.36, 8.59], [2.2, 7.21, 10.0], [3.63, 6.38, 11.41], [5.04, 5.57, 12.78], [3.66, 6.36, 14.31], [5.06, 5.56, 15.82], [3.65, 6.37, 17.23], [5.14, 5.51, 18.66], [3.67, 6.36, 20.09], [-2.2, 4.66, 14.27]], "top_of_the_easiest_route_A": [[0.73, 1.27, 0.0], [-0.73, 2.12, 1.41], [2.2, 0.42, 21.53], [-0.73, 3.82, 0.0], [-2.2, 4.66, 1.41], [0.73, 2.97, 21.53], [-2.2, 6.36, 0.0], [-3.67, 7.2, 1.41], [-0.73, 5.51, 21.53], [3.67, 1.27, 0.0], [2.2, 2.12, 1.41], [5.14, 0.42, 21.53], [2.2, 3.82, 0.0], [0.73, 4.66, 1.41], [3.67, 2.97, 21.53], [0.73, 6.36, 0.0], [-0.73, 7.2, 1.41], [2.2, 5.51, 21.53], [6.61, 1.27, 0.0], [5.14, 2.12, 1.41], [8.07, 0.42, 21.53], [5.14, 3.82, 0.0], [3.67, 4.66, 1.41], [6.61, 2.97, 21.53], [3.67, 6.36, 0.0], [2.2, 7.2, 1.41], [5.14, 5.51, 21.53], [0.75, 1.26, 2.84], [-0.71, 2.11, 4.27], [0.77, 1.25, 5.72], [-0.69, 2.09, 7.16], [0.78, 1.24, 8.61], [-0.7, 2.1, 10.06], [0.73, 1.27, 11.54], [1.98, 0.55, 13.26], [0.58, 1.36, 14.45], [2.15, 0.45, 15.89], [0.68, 1.3, 17.26], [2.18, 0.44, 18.69], [0.72, 1.28, 20.1], [-0.72, 3.81, 2.84], [-2.18, 4.65, 4.27], [-0.7, 3.79, 5.71], [-2.16, 4.64, 7.13], [-0.69, 3.78, 8.58], [-2.18, 4.61, 10.01], [-0.74, 3.81, 11.46], [0.69, 3.02, 12.9], [-0.78, 3.85, 14.35], [0.68, 3.01, 15.81], [-0.77, 3.84, 17.23], [0.71, 2.98, 18.67], [-0.75, 3.82, 20.1], [-2.19, 6.35, 2.84], [-3.65, 7.19, 4.27], [-2.18, 6.33, 5.69], [-3.62, 7.18, 7.15], [-2.16, 6.31, 8.54], [-3.65, 7.17, 10.04], [-2.36, 6.1, 11.47], [-0.78, 5.51, 12.9], [-2.26, 6.37, 14.4], [-0.78, 5.54, 15.79], [-2.24, 6.36, 17.25], [-0.76, 5.52, 18.67], [-2.21, 6.36, 20.1], [3.68, 1.27, 2.84], [2.22, 2.11, 4.27], [3.7, 1.26, 5.69], [2.25, 2.09, 7.15], [3.73, 1.26, 8.54], [2.24, 2.12, 10.04], [3.82, 1.54, 11.47], [5.12, 0.46, 12.9], [3.63, 1.32, 14.4], [5.09, 0.45, 15.79], [3.65, 1.3, 17.25], [5.12, 0.44, 18.67], [3.66, 1.28, 20.1], [2.22, 3.81, 2.84], [0.76, 4.65, 4.26], [2.24, 3.79, 5.71], [0.79, 4.62, 7.13], [2.25, 3.78, 8.59], [0.78, 4.61, 10.03], [2.21, 3.82, 11.47], [3.64, 3.02, 12.93], [2.15, 3.85, 14.36], [3.63, 3.0, 15.8], [2.17, 3.84, 17.23], [3.65, 2.98, 18.67], [2.19, 3.82, 20.1], [0.75, 6.35, 2.84], [-0.71, 7.19, 4.25], [0.78, 6.33, 5.68], [-0.69, 7.18, 7.05], [0.89, 6.27, 8.49], [-0.51, 7.08, 9.68], [0.74, 6.36, 11.4], [2.16, 5.53, 12.88], [0.68, 6.39, 14.33], [2.16, 5.54, 15.78], [0.7, 6.38, 17.22], [2.18, 5.52, 18.66], [0.72, 6.36, 20.1], [6.62, 1.27, 2.84], [5.16, 2.11, 4.27], [6.65, 1.26, 5.71], [5.18, 2.1, 7.13], [6.66, 1.25, 8.58], [5.2, 2.12, 10.01], [6.61, 1.28, 11.46], [8.01, 0.44, 12.9], [6.55, 1.29, 14.35], [8.01, 0.44, 15.81], [6.57, 1.29, 17.23], [8.05, 0.44, 18.67], [6.59, 1.28, 20.1], [5.15, 3.81, 2.84], [3.69, 4.65, 4.27], [5.17, 3.8, 5.71], [3.71, 4.64, 7.15], [5.18, 3.8, 8.57], [3.7, 4.65, 10.04], [5.14, 3.82, 11.47], [6.58, 2.98, 12.89], [5.1, 3.83, 14.36], [6.56, 2.99, 15.79], [5.11, 3.83, 17.23], [6.58, 2.98, 18.67], [5.13, 3.82, 20.1], [3.68, 6.35, 2.84], [2.23, 7.19, 4.26], [3.71, 6.34, 5.71], [2.27, 7.18, 7.13], [3.72, 6.34, 8.59], [2.27, 7.19, 10.03], [3.66, 6.35, 11.47], [5.08, 5.5, 12.93], [3.61, 6.38, 14.36], [5.09, 5.53, 15.8], [3.63, 6.37, 17.23], [5.11, 5.52, 18.67], [3.66, 6.36, 20.1], [2.94, 0.0, 11.47]]}, "notes_on_the_results": {"doubts": ["For Cu as an interstitial, in the perfect crystal: its route in any direction passes a form with an atom on another element's site, and such routes weren't sought systematically."]}, "run_times": ["search for forms and paths on the learned potential PET-MAD (145 atoms): 389 s on 16 vCPUs (Intel Xeon).", "r²SCAN relaxations of forms, paths and saddles in the DFT code, 5 runs (129 to 145 atoms): 853 to 3,810 s each on 8 vCPUs (AMD EPYC, Intel Xeon).", "search for forms and paths on the learned potential PET-MAD, 7 runs (129 to 145 atoms): 2 to 773 s each on 8 vCPUs (AMD EPYC, Intel Xeon).", "r²SCAN relaxations of forms, paths and saddles in the DFT code, in which at least one calculation stopped for want of memory: 960 s on 8 vCPUs (Intel Xeon).", "r²SCAN relaxations of forms, paths and saddles in the DFT code (145 atoms): 2,414 s on 16 vCPUs (Intel Xeon).", "r²SCAN single point, with a search for lower electronic states, in the DFT code, 8 runs (128 to 145 atoms): 491 to 2,441 s each on 16 vCPUs (AMD EPYC, Intel Xeon, Intel Xeon 6975P-C).", "PBEsol stresses of the perfect crystal, for its lattice, in the DFT code (2 atoms): 7 s on 16 vCPUs (AMD EPYC).", "PBEsol single point, with a search for lower electronic states, in the DFT code, 4 runs (129 to 145 atoms): 27 to 36 s each on one H100.", "RPBE stresses of the perfect crystal, for its lattice, in the DFT code (2 atoms): 10 s on 16 vCPUs (AMD EPYC).", "RPBE single point, with a search for lower electronic states, in the DFT code, 4 runs (129 to 145 atoms): 25 to 39 s each on one H100.", "PBEsol single point, with a search for lower electronic states, in the DFT code, 2 runs (128 to 144 atoms): 308 to 869 s each on 16 vCPUs (AMD EPYC, Intel Xeon).", "RPBE single point, with a search for lower electronic states, in the DFT code, 2 runs (128 to 144 atoms): 261 to 375 s each on 16 vCPUs (AMD EPYC, Intel Xeon)."]}